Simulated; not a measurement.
{"material": "P-3m1 HfS₂(0001) on Immm Rb₂PtS₂(011)", "family": "junctions of semiconductors and insulators", "design": {"substrate": "Rb2PtS2", "film": "HfS2", "fit": 1}, "method": "One abrupt interface between two stoichiometric slabs in vacuum, at 0 K, with the film strained to the substrate. Indices are on the axes of each space group's standard setting. Each crystal was relaxed beforehand in r²SCAN+rVV10 in VASP. The learned potential PET-MAD ranked its faces and endings, and with D3 chose the arrangement, and but for magnetic metals and some other magnets set the film's thinning and inner displacements and each slab's far face, which DFT holds as they are. r²SCAN+rVV10 in our DFT code (PAW, 480 eV, dipole correction) relaxed up to 6 Å on each side of the interface, and the same atoms of each slab alone, for up to three pairs of endings. The values are those of the pair with the highest work of separation less the cost of its two cuts, which is the potential's less what the bare slabs gain in DFT. Band edges are those of the unstrained bulk crystals in HSE06, plus any spin–orbit shift from r²SCAN in VASP, lined up by the atoms' potentials in each slab's middle, and followed to the interface along any field there.", "check_against_measurements": {"summary": "The valence offsets were compared with published measurements on 103 pairs, whatever face was measured, and the conduction offsets on 40, many of them derived from measured gaps. They were 0.91 and 0.93 eV off (root mean square). Half of the valence offsets were within 0.38 eV, but 19 missed by over 1 eV, and the worst by 3.9 eV. Sorted afterwards, those with a face that is said to be made neutral by a partly filled plane, or with a warning of a field, did no better than predicting no change, and those with a gap of over 6 eV were about 1.2 eV off. The work and the dipole are unchecked. About a fifth of the library was added after this comparison: most of its magnets, ordered alloys and semimetals, every crystal of over 24 atoms, and those with Pr, Nd or a noble gas.", "properties": {"valence offset": {"bar": "missed, with a mean error in a change of 0.92 eV, against a bar of 0.35 and 1.76 for predicting no change", "least_change_taken_as_resolved": "0.95 eV"}, "conduction offset": {"bar": "missed, with a mean error in a change of 0.70 eV, against a bar of 0.35 and 1.42 for predicting no change", "least_change_taken_as_resolved": "0.95 eV"}}}, "known_limit": "Our DFT code often warns that a k-mesh, which is shifted off Γ, lacks the crystal's symmetry. For 107 bulk crystals with that warning, the HSE06 gaps were within 0.1 eV of VASP's. Its effect on the slabs is untested.", "warnings": ["Nothing tests how far the two crystals would react in time, or whether this interface could be grown. Other faces, endings or oxygen contents can give very different values."], "caution": "Some of these results are doubtful; see the notes after them.", "substrate": {"formula": "Rb2PtS2", "space_group": "Immm", "lattice_lengths_A": [3.641, 7.262, 9.792], "face": "(011)", "cells_in_the_ending": 1, "outer_planes_before_relaxing": "Rb, S at 0.6 Å, Pt at 1.8 Å", "on_the_relaxed_bare_face": "each element's outermost atom lies at a depth of 0.0 Å for Rb, 0.4 Å for S and 1.7 Å for Pt", "hse06_gap_eV": 2.41, "r2scan_rvv10_gap_without_spin_orbit_coupling_eV": 1.5, "spin_orbit_coupling_included": true, "bare_ionisation_energy_eV": 3.27, "bare_electron_affinity_eV": 0.86}, "film": {"formula": "HfS2", "space_group": "P-3m1", "lattice_lengths_A": [3.63, 3.63, 5.885], "face": "(0001)", "cells_in_the_ending": 1, "outer_planes_before_relaxing": "S, Hf at 1.4 Å, S at 2.9 Å", "on_the_relaxed_bare_face": "each element's outermost atom lies at a depth of 0.0 Å for S and 1.5 Å for Hf", "note": "The lattice lengths are the unstrained crystal's, and the bare levels the strained film's.", "hse06_gap_eV": 1.85, "r2scan_rvv10_gap_without_spin_orbit_coupling_eV": 1.33, "spin_orbit_coupling_included": true, "bare_ionisation_energy_eV": 6.77, "bare_electron_affinity_eV": 4.93}, "fit": "4 cells of HfS₂(0001) on 2 of Rb₂PtS₂(011), with [11-20] along [100], in 44.4 Å² and 88 atoms; the film is strained by +0.3% and −3.0% in the plane and +1.0% along its normal", "values": {"valence_offset_eV": -0.9, "conduction_offset_eV": -1.46, "work_of_separation_J_per_m2": 0.48, "shortest_distance_across_A": 3.28, "interface_dipole_eV": 2.61, "alignment": "staggered (type II), with the lower conduction edge in HfS₂ and the higher valence edge in Rb₂PtS₂"}, "standard_errors": {}, "definitions": {"valence_offset_eV": "The film's valence edge less the substrate's.", "conduction_offset_eV": "The film's conduction edge less the substrate's.", "work_of_separation_J_per_m2": "The energy to part the interface into two relaxed slabs, with the film still strained.", "shortest_distance_across_A": "The shortest distance between an atom of the substrate and one of the film.", "interface_dipole_eV": "How far joining raises the film's levels against the substrate's, from where a common vacuum level puts them."}, "search": ["the learned potential PET-MAD, with D3's dispersion, relaxed 32 placings, and has a work of separation of 0.64 J/m² for this one", "Rb₂PtS₂ ends, before relaxing and in one cell of its face, in Rb, S at 0.6 Å, Pt at 1.8 Å", "HfS₂ ends, before relaxing and in one cell of its face, in S, Hf at 1.4 Å, S at 2.9 Å"], "other_endings": [], "bonding": "shortest distance across 3.28 Å (S–Rb, the film's atom first); contacts within 1.17 times their covalent radii and 0.7 Å of both atoms' shortest: S–Rb 13.5 per nm² at 3.28–3.66 Å", "structure": {"cell_A": [[3.642, 0.0, 0.0], [0.0, 12.191, 0.0], [0.0, 0.0, 60.48]], "symbols": "Rb S Pt S Rb Rb S Pt S Rb Rb S Pt S Rb Rb S Pt S Rb Rb S Pt S Rb Rb S Pt S Rb Rb S Pt S Rb Rb S Pt S Rb S Hf S S Hf S S Hf S S Hf S S Hf S S Hf S S Hf S S Hf S S Hf S S Hf S S Hf S S Hf S S Hf S S Hf S S Hf S S Hf S", "substrate_atoms": 40, "positions_from_the_learned_potential_A": [[3.64, 1.67, 7.92], [1.82, 4.38, 8.42], [3.64, 5.28, 9.66], [3.64, 0.12, 10.86], [1.82, 2.89, 11.48], [0.0, 5.96, 13.69], [0.0, 2.63, 14.26], [1.82, 3.54, 15.48], [0.0, 4.45, 16.71], [0.0, 1.11, 17.28], [1.82, 4.19, 19.52], [1.82, 0.86, 20.09], [0.0, 1.77, 21.32], [1.82, 2.68, 22.54], [0.0, 5.44, 23.11], [3.64, 2.43, 25.37], [1.82, 5.17, 25.86], [1.83, 12.19, 27.13], [0.01, 0.9, 28.33], [1.85, 3.71, 29.06], [1.82, 7.76, 7.92], [3.64, 10.48, 8.42], [1.81, 11.38, 9.66], [1.81, 6.22, 10.86], [3.64, 8.98, 11.48], [1.82, 12.06, 13.69], [1.82, 8.72, 14.26], [3.64, 9.63, 15.48], [1.82, 10.54, 16.71], [1.82, 7.21, 17.28], [3.64, 10.29, 19.52], [0.0, 6.96, 20.09], [1.82, 7.86, 21.32], [0.0, 8.77, 22.54], [1.82, 11.54, 23.11], [1.83, 8.55, 25.35], [0.01, 11.27, 25.91], [0.0, 6.09, 27.06], [1.82, 6.99, 28.26], [0.01, 9.66, 29.08], [1.95, 0.26, 52.56], [0.13, 1.26, 51.1], [0.13, 11.4, 49.64], [1.95, 0.2, 46.63], [0.13, 1.2, 45.17], [0.13, 11.34, 43.71], [1.95, 0.2, 40.68], [0.13, 1.2, 39.23], [0.13, 11.34, 37.77], [1.94, 0.13, 34.83], [0.13, 1.13, 33.4], [0.12, 11.3, 31.9], [0.13, 9.41, 52.56], [1.95, 10.4, 51.1], [1.95, 8.35, 49.64], [0.13, 9.35, 46.63], [1.95, 10.35, 45.17], [1.95, 8.3, 43.71], [0.13, 9.35, 40.68], [1.95, 10.35, 39.23], [1.95, 8.3, 37.77], [0.12, 9.24, 34.77], [1.94, 10.28, 33.37], [1.94, 8.27, 31.81], [1.95, 6.36, 52.56], [0.13, 7.35, 51.1], [0.13, 5.3, 49.64], [1.95, 6.3, 46.63], [0.13, 7.3, 45.17], [0.13, 5.25, 43.71], [1.95, 6.3, 40.68], [0.13, 7.3, 39.23], [0.13, 5.25, 37.77], [1.94, 6.25, 34.72], [0.12, 7.23, 33.27], [0.12, 5.16, 31.8], [0.13, 3.31, 52.56], [1.95, 4.3, 51.1], [1.95, 2.26, 49.64], [0.13, 3.25, 46.63], [1.95, 4.25, 45.17], [1.95, 2.2, 43.71], [0.13, 3.25, 40.68], [1.95, 4.25, 39.23], [1.95, 2.2, 37.77], [0.12, 3.22, 34.8], [1.94, 4.17, 33.32], [1.95, 2.09, 31.9]], "relaxed_positions_A": [[3.64, 1.67, 7.92], [1.82, 4.38, 8.42], [3.64, 5.28, 9.66], [3.64, 0.12, 10.86], [1.82, 2.89, 11.48], [0.0, 5.96, 13.69], [0.0, 2.63, 14.26], [1.82, 3.54, 15.48], [0.0, 4.45, 16.71], [0.0, 1.11, 17.28], [1.82, 4.19, 19.52], [1.82, 0.86, 20.09], [0.0, 1.77, 21.32], [1.82, 2.68, 22.54], [0.0, 5.44, 23.11], [3.64, 2.42, 25.36], [1.82, 5.15, 25.88], [1.83, 12.19, 27.14], [0.01, 0.91, 28.34], [1.84, 3.72, 29.05], [1.82, 7.76, 7.92], [3.64, 10.48, 8.42], [1.81, 11.38, 9.66], [1.81, 6.22, 10.86], [3.64, 8.98, 11.48], [1.82, 12.06, 13.69], [1.82, 8.72, 14.26], [3.64, 9.63, 15.48], [1.82, 10.54, 16.71], [1.82, 7.21, 17.28], [3.64, 10.29, 19.52], [0.0, 6.96, 20.09], [1.82, 7.86, 21.32], [0.0, 8.77, 22.54], [1.82, 11.54, 23.11], [1.83, 8.54, 25.34], [0.01, 11.25, 25.94], [0.0, 6.09, 27.07], [1.83, 7.0, 28.27], [0.02, 9.66, 29.07], [1.94, 0.27, 52.58], [0.12, 1.26, 51.13], [0.12, 11.41, 49.67], [1.94, 0.21, 46.66], [0.13, 1.21, 45.2], [0.12, 11.35, 43.74], [1.94, 0.21, 40.71], [0.13, 1.21, 39.25], [0.12, 11.35, 37.79], [1.94, 0.13, 34.85], [0.12, 1.14, 33.41], [0.12, 11.3, 31.9], [0.12, 9.41, 52.58], [1.94, 10.41, 51.13], [1.94, 8.36, 49.67], [0.12, 9.35, 46.66], [1.95, 10.35, 45.2], [1.94, 8.31, 43.74], [0.12, 9.35, 40.71], [1.95, 10.35, 39.25], [1.94, 8.31, 37.79], [0.12, 9.25, 34.79], [1.94, 10.28, 33.37], [1.94, 8.27, 31.81], [1.94, 6.37, 52.58], [0.12, 7.36, 51.13], [0.12, 5.31, 49.67], [1.94, 6.31, 46.66], [0.13, 7.31, 45.2], [0.12, 5.26, 43.74], [1.94, 6.31, 40.71], [0.13, 7.31, 39.25], [0.12, 5.26, 37.79], [1.94, 6.26, 34.74], [0.12, 7.24, 33.28], [0.12, 5.16, 31.81], [0.12, 3.32, 52.58], [1.94, 4.31, 51.13], [1.94, 2.26, 49.67], [0.12, 3.26, 46.66], [1.95, 4.26, 45.2], [1.94, 2.21, 43.74], [0.12, 3.26, 40.71], [1.95, 4.26, 39.25], [1.94, 2.21, 37.79], [0.12, 3.22, 34.81], [1.94, 4.18, 33.33], [1.94, 2.1, 31.9]], "largest_force_eV_per_A": 0.019}, "notes_on_the_results": {"warnings": ["The joined cell has next to no gap in r²SCAN, so the offsets depend on how the states there are filled."]}, "run_times": ["structure search with the learned potential PET-MAD and D3 (88 atoms): 119 s on 16 vCPUs (AMD EPYC).", "r²SCAN+rVV10 potentials and edges of a bulk crystal in our DFT code, 2 runs (3 to 5 atoms): 5 to 21 s each on 16 vCPUs (AMD EPYC, Intel Xeon).", "HSE06 band edges of a bulk crystal in our DFT code, 2 runs (3 to 5 atoms): 8 to 13 s each on 16 vCPUs (AMD EPYC).", "r²SCAN+rVV10 relaxation of a slab in our DFT code, 3 runs (40 to 88 atoms): 46 to 265 s each on 16 vCPUs (AMD EPYC).", "r²SCAN+rVV10 single point of a slab in our DFT code, 3 runs (40 to 88 atoms): 19 to 113 s each on 16 vCPUs (AMD EPYC)."]}